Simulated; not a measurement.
{"property": "nucleation of a metal on a surface: a small cluster, flat against heaped", "metal": "Nb", "atoms": 2, "substrate": "Si(111), with one CH₃ on each top Si atom", "series": ["Nb clusters on Si(111), with one CH₃ on each top Si atom, by the number of atoms", "Clusters of 2 atoms on Si(111), with one CH₃ on each top Si atom, by the metal", "Clusters of 2 Nb atoms, by the substrate"], "slab": "The slab was cut from the bulk crystal, with 3 bilayers and an H-capped back. The lowest bilayer and its H are held. Its cell has 99 atoms. A cluster on top may be only metastable, and bindings can't be compared between metals here.", "method": "Plane-wave PAW DFT, with a dipole correction, a 2×2 k-mesh and 0.03 eV of Gaussian smearing, from which the energies are extrapolated to none. r²SCAN+rVV10 (cutoff 510 eV) chose the structures. PBEsol (510 eV) and rev-vdW-DF2 (510 eV) relaxed those again wherever they give a value, with no wider search. All are on r²SCAN+rVV10's lattice. HSE06+D3(BJ) (510 eV) gives single points on r²SCAN+rVV10's structures. In the DFT code each final energy had a search for lower electronic states with collinear spins, which doesn't try every magnetic order. There is no spin–orbit, zero-point or thermal term, and no vibrations were calculated. The free atom is in each method's lowest state, which needn't be the real atom's.", "search": "The learned potentials PET-MAD-S v1.6.0 and PET-OMat-S v1.0.0 (with D3) and a third one relaxed 406 random, grown and altered starts, some of them as deep as the lone adatom, and any that split or came within 4.3 Å of its periodic image was dropped. r²SCAN+rVV10 at 450 eV on a 1×1 k-mesh shifted off Γ began to relax 25 of their low structures, and went on with 14, of which 6 had the full settings. A potential also chose some of the relaxations' steps, but every structure here ends on DFT's own forces (at most 0.06 eV/Å, or 0.08 in the other relaxed methods).", "definitions": "A cluster is heaped if an atom sits on top of others, or stands over 1.2 Å above one and clearly further from the slab, so an upright one counts. Any other is called flat, and can be tilted, puckered or even three-dimensional. Either may be a saddle. One under which a bond of the slab has parted counts apart, as reacted. Reactions, alloying and defects weren't searched for. But for their difference, the energies are of the lower of flat and heaped, and a positive binding is a gain.", "known_errors": "This method missed our own marks against measurements. In r²SCAN+rVV10, dimers' binding on metals had a median error of 47% (0.09 eV; always guessing the measured median gives 34%), too strong in 6 of 14, with the right sign in 10 of 11 changes over 0.1 eV. Lone atoms' binding, nearly all on metals, had a median error of 26% (0.53 eV; always guessing the measured median gives 15%), too strong in 21 of 26, with the right sign in 48 of 62 changes over 0.1 eV. Whether the flat cluster of six is the lower gave the observed wetting in 50 of 59 pairs, and wrongly said 'wets' in 9 and 'does not wet' in 0, while guessing that metals alone are wetted gets 50. No nitride, silica or passivated face was among these. A search of twice the effort from another seed, on 25 random pairs of this sort, ended over 0.1 eV lower for 8 of 129 structures and as much higher for 1 (by at most 1.2 eV, or 11% of that one's binding against free atoms). It found 6 forms that the first hadn't, and missed 3. With a denser mesh (and a metal one layer thicker) or a wider sheet, the binding per atom of 12 clusters of four against free atoms moved by at most 0.09 eV (2%). Heaped less flat moved by at most 0.11 eV (10% of its mean size), but for one case whose new search missed the lowest heap, by 2.0 eV.", "doubts": ["Some of these results are doubtful; see the notes after them."], "agreement_on_the_sign": {"binding per atom, against lone adatoms": "all 4 methods agree"}, "reacted_over_the_lowest_intact_in_r²SCAN+rVV10_eV": -3.7, "structures_in_r²SCAN+rVV10": {"surface_cell_ang": [[11.53, 0.0], [-5.77, 9.99]], "flat": {"shape": "a line", "raised_atoms": 0, "distances_between_neighbours_ang": [2.09], "each_atom's_nearest_in_the_slab_ang": ["H 2.34, H 2.47, C 2.73", "H 2.21, C 2.72"], "heights_over_the_clean_slab's_highest_atom_but_H_ang": [2.52, 2.5], "largest_move_of_a_slab_atom_but_H_ang": 0.08, "bader_charge_e": 0.18, "atoms'_Hirshfeld_moments_muB": [1.2, -1.2], "moment_of_the_cell_muB": 0.0, "highest_filled_and_lowest_empty_level_on_the_mesh_from_the_vacuum_eV": [-4.07, -3.52], "binding_within_the_cluster_lifted_off_and_frozen_eV": 3.59, "binding_of_that_frozen_cluster_to_the_slab_eV": 0.6, "distance_to_its_periodic_image_ang": 9.5, "atoms_from_its_middle_ang": ["Nb 0.26 -1.01 0.01", "Nb -0.26 1.01 -0.01"], "nearest_slab_atoms_ang": ["H -0.40 0.80 -2.21", "H 1.23 -0.83 -2.11", "H -0.15 -1.98 -2.22", "C -1.02 1.66 -2.54", "H -0.60 2.61 -2.19", "C 0.89 -1.80 -2.53", "H -2.03 1.55 -2.15", "H 1.52 -2.61 -2.15", "H 1.88 1.38 -2.09"]}, "heaped": {"shape": "a line", "raised_atoms": 1, "distances_between_neighbours_ang": [2.0], "each_atom's_nearest_in_the_slab_ang": ["H 3.65"], "heights_over_the_clean_slab's_highest_atom_but_H_ang": [3.54, 1.56], "largest_move_of_a_slab_atom_but_H_ang": 0.13, "bader_charge_e": 0.23, "atoms'_Hirshfeld_moments_muB": [2.0, 0.0], "moment_of_the_cell_muB": 2.0, "highest_filled_and_lowest_empty_level_on_the_mesh_from_the_vacuum_eV": [-3.64, -3.49], "binding_within_the_cluster_lifted_off_and_frozen_eV": 3.54, "binding_of_that_frozen_cluster_to_the_slab_eV": 0.48, "distance_to_its_periodic_image_ang": 11.4, "atoms_from_its_middle_ang": ["Nb 0.14 0.00 0.99", "Nb -0.14 0.00 -0.99"], "nearest_slab_atoms_ang": ["H 0.81 1.73 -2.15", "H -2.11 -0.12 -2.18", "H 1.01 -1.64 -2.17", "H -1.28 -1.74 -2.12", "H 2.02 -0.15 -2.13", "H -0.99 2.00 -2.14", "C -2.09 -1.15 -2.58", "C -0.03 2.32 -2.57", "C 1.92 -1.15 -2.58"]}, "reacted": {"shape": "a line", "distances_between_neighbours_ang": [2.69], "each_atom's_nearest_in_the_slab_ang": ["H 2.22, H 2.28, Si 2.43, Si 2.55, Si 2.57, C 2.76, Si 2.77", "H 2.26, H 2.29, Si 2.43, Si 2.53, Si 2.58, C 2.78, Si 2.78, Si 2.79"], "heights_over_the_clean_slab's_highest_atom_but_H_ang": [-1.09, -1.09], "slab_bonds_parted": {"Si–Si": 3}, "largest_move_of_a_slab_atom_but_H_ang": 2.68, "bader_charge_e": 1.75, "atoms'_Hirshfeld_moments_muB": [0.5, -0.5], "moment_of_the_cell_muB": 0.0, "highest_filled_and_lowest_empty_level_on_the_mesh_from_the_vacuum_eV": [-3.39, -2.72], "distance_to_its_periodic_image_ang": 8.8, "atoms_from_its_middle_ang": ["Nb 0.68 -1.17 0.00", "Nb -0.68 1.17 0.00"], "nearest_slab_atoms_ang": ["H 2.17 -0.69 1.57", "H 0.36 2.42 1.57", "H 0.96 -2.79 1.57", "H -2.05 2.12 1.57", "Si -0.67 -0.39 1.87", "Si -2.57 0.59 -1.58", "Si -0.77 -2.54 -1.58", "Si 1.27 0.73 -1.64", "C 3.14 -0.49 1.05", "Si 3.20 -0.41 -0.87", "C 1.22 2.91 1.05", "Si 1.27 2.95 -0.87", "Si -2.72 2.86 -0.86", "Si 1.10 -3.80 -0.86", "C 1.05 -3.78 1.06", "C -2.66 2.90 1.06", "Si -0.75 3.98 -1.60", "Si 3.07 -2.67 -1.60", "H 2.09 2.38 1.42"]}}, "lone_adatom": {"in_r²SCAN+rVV10": {"each_atom's_nearest_in_the_slab_ang": ["H 2.11, H 2.12, H 2.14, Si 2.43, Si 2.47, Si 2.47, C 2.61, C 2.61"], "heights_over_the_clean_slab's_highest_atom_but_H_ang": [-1.15], "largest_move_of_a_slab_atom_but_H_ang": 0.17, "atoms'_Hirshfeld_moments_muB": [0.5], "moment_of_the_cell_muB": 1.0, "highest_filled_and_lowest_empty_level_on_the_mesh_from_the_vacuum_eV": [-3.04, -2.74]}}, "free_atom's_unpaired_electrons": {"r²SCAN+rVV10": 5.0}, "bulk_metal_cohesive_energy_eV": {"r²SCAN+rVV10": 6.76}, "clean_slab_in_r²SCAN+rVV10": {"band_edges_from_the_vacuum_on_a_3x3_mesh_through_Gamma_eV": [-3.96, -2.72]}, "notes_on_the_results": {"doubts": ["The lone adatom lies 1.1 Å below the slab's highest atom but H, and so in the surface or a hollow of it.", "In r²SCAN+rVV10 the lone adatom has sunk into the surface, while 2 of the 2 atoms of the cluster that the energies use lie over 1.5 Å higher. So its bindings against lone adatoms include the cost of bringing those up, and don't say how atoms bind when they meet on top of the surface.", "With 2 Nb a reacted structure lies lower in r²SCAN+rVV10, so the intact ones that the energies use are only metastable.", "The program questioned the state or energy of the free atom in PBEsol (fractionally_occupied_shell) and the free atom in rev-vdW-DF2 (fractionally_occupied_shell)."]}, "run_times": ["relaxations with a learned potential, and not DFT, 6 runs (100 to 101 atoms): 1 to 12 s each on one shared H100.", "search for a cluster's structures on the learned potential PET-MAD-S v1.6.0, 2 runs (100 to 101 atoms): 341 to 644 s each on 8 vCPUs (AMD EPYC, Intel Xeon).", "search for a cluster's structures on the learned potential PET-OMat-S v1.0.0, 2 runs (100 to 101 atoms): 511 to 1,031 s each on 8 vCPUs (AMD EPYC).", "r²SCAN+rVV10 points of a first look at a cluster, in the DFT code, 10 runs (100 to 101 atoms): 12 to 21 s each on one H100.", "r²SCAN+rVV10 points of a first look at a cluster (first steps chosen on PET-MAD-S v1.6.0, corrected to them), in the DFT code, 10 runs (100 to 101 atoms): 21 to 44 s each on one H100.", "r²SCAN+rVV10 points of a first look at a cluster (first steps chosen on PET-OMat-S v1.0.0, corrected to them), in the DFT code, 13 runs (100 to 101 atoms): 20 to 33 s each on one H100.", "r²SCAN+rVV10 points that relax a cluster (first steps chosen on PET-MAD-S v1.6.0, corrected to them), in the DFT code, 7 runs (100 to 101 atoms): 16 to 34 s each on one H100.", "r²SCAN+rVV10 points that relax a cluster, in the DFT code, 4 runs (101 atoms): 10 to 31 s each on one H100.", "r²SCAN+rVV10 points that relax a cluster (first steps chosen on PET-OMat-S v1.0.0, corrected to them), in the DFT code, 4 runs (101 atoms): 22 to 52 s each on one H100.", "r²SCAN+rVV10 points that relax a cluster, with the search for lower states (first steps chosen on PET-MAD-S v1.6.0, corrected to them), in the DFT code, 4 runs (100 to 101 atoms): 37 to 61 s each on one H100.", "r²SCAN+rVV10 points that relax a cluster, with the search for lower states, in the DFT code, 2 runs (101 atoms): 26 to 27 s each on one H100.", "r²SCAN+rVV10 points that relax a cluster, with the search for lower states (first steps chosen on PET-OMat-S v1.0.0, corrected to them), in the DFT code (101 atoms): 56 s on one H100.", "search for a cluster's structures at the lone adatom's depth, on the learned potential PET-MAD-S v1.6.0, 3 runs (101 atoms): 147 to 187 s each on 16 vCPUs (AMD EPYC, Intel Xeon).", "search for a cluster's structures at the lone adatom's depth, on the learned potential PET-OMat-S v1.0.0, 3 runs (101 atoms): 134 to 197 s each on 16 vCPUs (AMD EPYC, Intel Xeon).", "PBEsol points that relax a cluster, with the search for lower states (first steps chosen on PET-MAD-S v1.6.0, corrected to them), in the DFT code, 3 runs (100 to 101 atoms): 28 to 50 s each on one H100.", "rev-vdW-DF2 points that relax a cluster, with the search for lower states (first steps chosen on PET-MAD-S v1.6.0, corrected to them), in the DFT code, 3 runs (100 to 101 atoms): 31 to 65 s each on one H100.", "HSE06+D3(BJ) single point of a cluster on its slab, with the search for lower states, in the DFT code, 3 runs (100 to 101 atoms): 30 to 69 s each on one H100.", "r²SCAN+rVV10 single points of a cluster lifted off its slab, with the search for lower states, in the DFT code, 2 runs (2 atoms): 11 s each on one H100.", "r²SCAN+rVV10 relaxation of a clean slab (99 atoms): 93 s on 16 vCPUs (AMD EPYC).", "test of whether clusters break a slab's bonds, on the learned potential PET-MAD-S v1.6.0 (103 atoms): 155 s on 4 vCPUs (Intel Xeon).", "test of whether clusters break a slab's bonds, on the learned potential PET-OMat-S v1.0.0 (103 atoms): 190 s on 4 vCPUs (Intel Xeon).", "drawing of a cluster's random starts, 14 runs (100 to 105 atoms): 3 to 6 s each on 4 vCPUs (AMD EPYC, Intel Xeon).", "PBEsol relaxation of a clean slab, 2 runs (99 atoms): 16 to 75 s each on 16 vCPUs (AMD EPYC).", "rev-vdW-DF2 relaxation of a clean slab, 2 runs (99 atoms): 27 to 80 s each on 16 vCPUs (AMD EPYC).", "r²SCAN+rVV10 single point of a clean slab, with the search for lower states, in the DFT code (99 atoms): 90 s on 16 vCPUs (AMD EPYC).", "r²SCAN+rVV10 states of a free atom in the DFT code (1 atoms): 89 s on 8 vCPUs (AMD EPYC).", "r²SCAN+rVV10 relaxation of a bulk metal in the DFT code (1 atoms): 17 s on 8 vCPUs (AMD EPYC).", "r²SCAN+rVV10 single point of a clean slab, for its band edges, in the DFT code (99 atoms): 9 s on one H200.", "PBEsol single point of a clean slab, with the search for lower states, in the DFT code (99 atoms): 69 s on 16 vCPUs (AMD EPYC).", "PBEsol states of a free atom in the DFT code (1 atoms): 17 s on 8 vCPUs (AMD EPYC).", "PBEsol relaxation of a bulk metal in the DFT code (1 atoms): 14 s on 8 vCPUs (AMD EPYC).", "rev-vdW-DF2 single point of a clean slab, with the search for lower states, in the DFT code (99 atoms): 63 s on 16 vCPUs (AMD EPYC).", "rev-vdW-DF2 states of a free atom in the DFT code (1 atoms): 48 s on 8 vCPUs (AMD EPYC).", "rev-vdW-DF2 relaxation of a bulk metal in the DFT code (1 atoms): 13 s on 8 vCPUs (AMD EPYC).", "HSE06+D3(BJ) single point of a clean slab, with the search for lower states, in the DFT code (99 atoms): 29 s on one H100.", "HSE06+D3(BJ) states of a free atom in the DFT code (1 atoms): 251 s on 8 vCPUs (AMD EPYC).", "HSE06+D3(BJ) single point of a clean slab, for its band edges, in the DFT code (99 atoms): 12 s on one H200."]}